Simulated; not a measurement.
{"property": "nucleation of a metal on a surface: a small cluster, flat against heaped", "metal": "Mn", "atoms": 4, "substrate": "bare cubic TaN(100), distorted", "series": ["Mn clusters on bare cubic TaN(100), distorted, by the number of atoms", "Clusters of 4 atoms on bare cubic TaN(100), distorted, by the metal", "Clusters of 4 Mn atoms, by the substrate"], "slab": "The slab was cut from the bulk crystal, with 3 atomic layers. The lowest is held at the bulk's places. Its cell has 96 atoms. Real cubic TaN has vacancies. This perfect, thin slab distorts, which in r²SCAN+rVV10 lifts one top N in four and lowers the energy by about 0.17 eV for each top Ta. That pattern is this cell's, not a measured one, and another functional or an adsorbate can change it. ", "method": "Plane-wave PAW DFT, with a dipole correction, a 3×3 k-mesh and 0.15 eV of Gaussian smearing, from which the energies are extrapolated to none. PBEsol (cutoff 510 eV) chose the structures. r²SCAN+rVV10 (510 eV) and RPBE (510 eV) relaxed those again wherever they give a value, with no wider search. All are on r²SCAN+rVV10's lattice. In the DFT code each final energy had a search for lower electronic states with collinear spins, which doesn't try every magnetic order. There is no spin–orbit, zero-point or thermal term, and no vibrations were calculated. The free atom is in each method's lowest state, which needn't be the real atom's.", "search": "The learned potentials PET-MAD-S v1.6.0 and PET-OMat-S v1.0.0 (with D3) and a third one relaxed 510 random, grown and altered starts, and any that split or came within 4.3 Å of its periodic image was dropped. PBEsol at 450 eV on a 2×2 k-mesh shifted off Γ began to relax 22 of their low structures, and went on with 9, of which 5 had the full settings. A potential also chose some of the relaxations' steps, but every structure here ends on DFT's own forces (at most 0.06 eV/Å, or 0.08 in the other relaxed methods). In r²SCAN+rVV10 the lone adatom is a lower one, at another site or spin than the one that is printed, from a separate search for its diffusion in the same cell. The clusters had no such search, so that is left out of the agreement on the binding's sign.", "definitions": "A cluster is heaped if an atom sits on top of others, or stands over 1.2 Å above one and clearly further from the slab, so an upright one counts. Any other is called flat, and can be tilted, puckered or even three-dimensional. Either may be a saddle. One under which a bond of the slab has parted counts apart, as reacted. Reactions, alloying and defects weren't searched for. But for their difference, the energies are of the lower of flat and heaped, and a positive binding is a gain.", "known_errors": "This method missed our own marks against measurements. In r²SCAN+rVV10, dimers' binding on metals had a median error of 47% (0.09 eV; always guessing the measured median gives 34%), too strong in 6 of 14, with the right sign in 10 of 11 changes over 0.1 eV. Lone atoms' binding, nearly all on metals, had a median error of 26% (0.53 eV; always guessing the measured median gives 15%), too strong in 21 of 26, with the right sign in 48 of 62 changes over 0.1 eV. Whether the flat cluster of six is the lower gave the observed wetting in 50 of 59 pairs, and wrongly said 'wets' in 9 and 'does not wet' in 0, while guessing that metals alone are wetted gets 50. No nitride, silica or passivated face was among these. A search of twice the effort from another seed, on 25 random pairs of this sort, ended over 0.1 eV lower for 8 of 129 structures and as much higher for 1 (by at most 1.2 eV, or 11% of that one's binding against free atoms). It found 6 forms that the first hadn't, and missed 3. With a denser mesh (and a metal one layer thicker) or a wider sheet, the binding per atom of 12 clusters of four against free atoms moved by at most 0.09 eV (2%). Heaped less flat moved by at most 0.11 eV (10% of its mean size), but for one case whose new search missed the lowest heap, by 2.0 eV.", "doubts": ["Some of these results are doubtful; see the notes after them."], "energies_eV": {"heaped less flat, for the whole cluster (positive if flat is lower)": {"PBEsol": 0.65, "r²SCAN+rVV10": 0.98, "RPBE": 0.34}, "binding per atom, against lone adatoms": {"PBEsol": 0.72, "r²SCAN+rVV10": 0.53, "RPBE": 0.56}, "binding of the last atom, against a lone adatom": {"PBEsol": 1.19, "r²SCAN+rVV10": 0.55, "RPBE": 0.77}, "binding per atom, against free atoms": {"PBEsol": 3.25, "r²SCAN+rVV10": 2.72, "RPBE": 2.16}, "binding against two clusters, of 2 and 2 atoms": {"PBEsol": 1.03, "r²SCAN+rVV10": 0.6, "RPBE": 0.73}}, "agreement_on_the_sign": {"heaped less flat, for the whole cluster (positive if flat is lower)": "all 3 methods agree", "binding per atom, against lone adatoms": "all 2 methods agree"}, "reacted_over_the_lowest_intact_in_PBEsol_eV": -0.56, "structures_in_PBEsol": {"surface_cell_ang": [[12.41, 0.0], [0.0, 12.41]], "flat": {"shape": "planar", "raised_atoms": 0, "distances_between_neighbours_ang": [2.44, 2.44, 2.51, 2.56], "each_atom's_nearest_in_the_slab_ang": ["N 1.92", "N 1.91", "N 1.88", "N 1.90"], "heights_over_the_clean_slab's_highest_atom_but_H_ang": [1.56, 1.53, 1.51, 1.57], "largest_move_of_a_slab_atom_but_H_ang": 0.34, "bader_charge_e": 0.67, "atoms'_Hirshfeld_moments_muB": [3.3, 3.3, -3.2, -3.2], "moment_of_the_cell_muB": 0.2, "work_function_eV": 3.89, "binding_within_the_cluster_lifted_off_and_frozen_eV": 4.62, "binding_of_that_frozen_cluster_to_the_slab_eV": 8.36, "distance_to_its_periodic_image_ang": 9.9, "atoms_from_its_middle_ang": ["Mn -1.24 -1.15 0.02", "Mn 1.32 -1.28 -0.02", "Mn -1.29 1.28 -0.03", "Mn 1.21 1.15 0.02"], "nearest_slab_atoms_ang": ["N -1.55 1.58 -1.87", "N 1.59 1.59 -1.79", "N 1.64 -1.64 -1.86", "N -1.64 -1.58 -1.81", "Ta 0.02 -0.06 -1.95", "Ta -3.23 0.05 -1.83", "Ta 3.20 0.04 -1.84", "Ta -0.04 -3.15 -1.84", "Ta 0.06 3.21 -1.86", "Ta -3.20 3.04 -1.90", "Ta 3.21 -3.20 -1.92", "Ta 3.15 3.10 -1.93", "Ta -3.10 -3.22 -1.92"]}, "heaped": {"shape": "three-dimensional", "raised_atoms": 2, "distances_between_neighbours_ang": [2.28, 2.3, 2.31, 2.31, 2.55, 2.82], "each_atom's_nearest_in_the_slab_ang": ["N 1.84", "Ta 2.93", "N 1.84", "Ta 2.96"], "heights_over_the_clean_slab's_highest_atom_but_H_ang": [1.4, 2.69, 1.41, 2.72], "largest_move_of_a_slab_atom_but_H_ang": 0.21, "bader_charge_e": 0.13, "atoms'_Hirshfeld_moments_muB": [2.1, -3.9, 2.2, -3.9], "moment_of_the_cell_muB": -3.6, "work_function_eV": 3.58, "binding_within_the_cluster_lifted_off_and_frozen_eV": 4.98, "binding_of_that_frozen_cluster_to_the_slab_eV": 7.35, "distance_to_its_periodic_image_ang": 9.6, "atoms_from_its_middle_ang": ["Mn -0.03 1.27 -0.65", "Mn 1.42 0.01 0.63", "Mn 0.01 -1.28 -0.65", "Mn -1.40 0.00 0.66"], "nearest_slab_atoms_ang": ["N 0.03 1.56 -2.47", "N -0.05 -1.59 -2.46", "Ta 1.72 -0.06 -2.28", "Ta -1.73 0.03 -2.27", "Ta -1.66 3.04 -2.39", "Ta 1.64 -3.07 -2.39", "Ta 1.63 3.19 -2.41", "Ta -1.65 -3.22 -2.41"]}, "reacted": {"shape": "planar", "distances_between_neighbours_ang": [2.2, 2.37, 2.49, 2.57, 2.93], "each_atom's_nearest_in_the_slab_ang": ["N 1.79", "N 1.87", "N 1.94", "N 1.77"], "heights_over_the_clean_slab's_highest_atom_but_H_ang": [1.66, 1.48, 1.56, 1.1], "slab_bonds_parted": {"N–Ta": 5}, "largest_move_of_a_slab_atom_but_H_ang": 1.69, "bader_charge_e": 0.56, "atoms'_Hirshfeld_moments_muB": [-2.1, 3.1, 3.3, 1.0], "moment_of_the_cell_muB": 5.2, "work_function_eV": 3.91, "distance_to_its_periodic_image_ang": 9.9, "atoms_from_its_middle_ang": ["Mn -0.98 -0.94 0.21", "Mn 1.35 -1.33 0.03", "Mn 1.08 1.15 0.11", "Mn -1.45 1.12 -0.35"], "nearest_slab_atoms_ang": ["N -1.81 2.86 -0.34", "N -2.15 -2.03 -0.60", "N 1.51 -1.63 -1.81", "N 1.53 1.70 -1.69", "Ta 0.04 0.07 -1.95", "Ta -3.08 -0.20 -1.73", "Ta -0.26 3.19 -1.65", "Ta -0.40 -2.88 -1.66", "Ta 3.15 0.05 -1.77", "Ta -3.20 3.08 -1.72", "Ta 3.08 -3.15 -1.82"]}}, "lone_adatom": {"binding_against_the_free_atom_eV": {"PBEsol": 2.53, "r²SCAN+rVV10": 2.19, "RPBE": 1.6}, "in_PBEsol": {"each_atom's_nearest_in_the_slab_ang": ["N 1.85"], "heights_over_the_clean_slab's_highest_atom_but_H_ang": [1.44], "largest_move_of_a_slab_atom_but_H_ang": 0.18, "bader_charge_e": 0.15, "atoms'_Hirshfeld_moments_muB": [3.7], "moment_of_the_cell_muB": 3.6, "work_function_eV": 3.56}}, "free_atom's_unpaired_electrons": {"PBEsol": 5.0, "r²SCAN+rVV10": 5.0, "RPBE": 5.0}, "clean_slab_in_PBEsol": {"work_function_eV": 3.39}, "other_runs": "Those of the lone adatom, the clean slab and the other references are in this pair's record of two atoms, and each smaller cluster's in its own.", "notes_on_the_results": {"doubts": ["With 1, 2, 3 and 4 Mn a reacted structure lies lower in PBEsol, so the intact ones that the energies use are only metastable.", "The clean slab is magnetic in r²SCAN+rVV10, which may be an artefact, and the energies there include whatever of that magnetism the metal quenches."]}, "run_times": ["relaxations with a learned potential, and not DFT, 5 runs (100 atoms): 1 to 16 s each on one shared H100.", "search for a cluster's structures on the learned potential PET-MAD-S v1.6.0 (100 atoms): 608 s on 8 vCPUs (Intel Xeon).", "search for a cluster's structures on the learned potential PET-OMat-S v1.0.0 (100 atoms): 526 s on 8 vCPUs (AMD EPYC).", "PBEsol points of a first look at a cluster, in the DFT code, 5 runs (100 atoms): 267 to 456 s each on 16 vCPUs (AMD EPYC, Intel Xeon, Intel Xeon 6975P-C).", "PBEsol points of a first look at a cluster (first steps chosen on PET-MAD-S v1.6.0, corrected to them), in the DFT code, 10 runs (100 atoms): 441 to 793 s each on 16 vCPUs (AMD EPYC, Intel Xeon, Intel Xeon 6975P-C).", "PBEsol points of a first look at a cluster (first steps chosen on PET-OMat-S v1.0.0, corrected to them), in the DFT code, 7 runs (100 atoms): 262 to 891 s each on 16 vCPUs (AMD EPYC, AMD EPYC 9755, Intel Xeon, Intel Xeon 6975P-C).", "PBEsol points that relax a cluster (first steps chosen on PET-OMat-S v1.0.0, corrected to them), in the DFT code, 5 runs (100 atoms): 270 to 660 s each on 16 vCPUs (AMD EPYC, Intel Xeon).", "PBEsol points that relax a cluster, in the DFT code (100 atoms): 371 s on 16 vCPUs (AMD EPYC).", "PBEsol points that relax a cluster (first steps chosen on PET-MAD-S v1.6.0, corrected to them), in the DFT code, 3 runs (100 atoms): 1,278 to 2,308 s each on 16 vCPUs (AMD EPYC, AMD EPYC 9755, Intel Xeon).", "PBEsol points that relax a cluster, with the search for lower states (first steps chosen on PET-MAD-S v1.6.0, corrected to them), in the DFT code, 2 runs (100 atoms): 2,436 to 6,077 s each on 32 vCPUs (Intel Xeon).", "PBEsol points that relax a cluster, with the search for lower states (first steps chosen on PET-OMat-S v1.0.0, corrected to them), in the DFT code, 3 runs (100 atoms): 2,097 to 6,230 s each on 32 vCPUs (AMD EPYC, AMD EPYC 9755, Intel Xeon).", "PBEsol points that relax a cluster, with the search for lower states, in the DFT code (100 atoms): 2,023 s on 32 vCPUs (Intel Xeon).", "r²SCAN+rVV10 points that relax a cluster, with the search for lower states (first steps chosen on PET-MAD-S v1.6.0, corrected to them), in the DFT code (100 atoms): 4,518 s on 32 vCPUs (Intel Xeon).", "RPBE points that relax a cluster, with the search for lower states (first steps chosen on PET-MAD-S v1.6.0, corrected to them), in the DFT code (100 atoms): 7,769 s on 32 vCPUs (Intel Xeon).", "PBEsol single points of a cluster lifted off its slab, with the search for lower states, in the DFT code, 2 runs (4 atoms): 70 to 136 s each on 8 vCPUs (AMD EPYC 9755).", "r²SCAN+rVV10 points that relax a cluster, with the search for lower states (first steps chosen on PET-OMat-S v1.0.0, corrected to them), in the DFT code (100 atoms): 6,291 s on 32 vCPUs (Intel Xeon).", "r²SCAN+rVV10 points that relax a cluster, with the search for lower states, in the DFT code (100 atoms): 2,619 s on 32 vCPUs (AMD EPYC).", "RPBE points that relax a cluster, with the search for lower states (first steps chosen on PET-OMat-S v1.0.0, corrected to them), in the DFT code (100 atoms): 3,925 s on 32 vCPUs (Intel Xeon)."]}